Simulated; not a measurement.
{"material": "R-3m BaTiF₆(10-10) on P4₂/nmc ZrO₂(001)", "family": "junctions of semiconductors and insulators", "design": {"substrate": "ZrO2 P4_2/nmc", "film": "BaTiF6", "fit": 1}, "method": "One abrupt interface between two stoichiometric slabs in vacuum, at 0 K, with the film strained to the substrate. Indices are on the axes of each space group's standard setting. Each crystal was relaxed beforehand in r²SCAN+rVV10 in VASP. The learned potential PET-MAD ranked its faces and endings, and with D3 chose the arrangement, and but for magnetic metals and some other magnets set the film's thinning and inner displacements and each slab's far face, which DFT holds as they are. r²SCAN+rVV10 in our DFT code (PAW, 480 eV, dipole correction) relaxed up to 6 Å on each side of the interface, and the same atoms of each slab alone, for up to three pairs of endings. The values are those of the pair with the highest work of separation less the cost of its two cuts, which is the potential's less what the bare slabs gain in DFT. Band edges are those of the unstrained bulk crystals in HSE06, plus any spin–orbit shift from r²SCAN in VASP, lined up by the atoms' potentials in each slab's middle, and followed to the interface along any field there.", "check_against_measurements": {"summary": "The valence offsets were compared with published measurements on 103 pairs, whatever face was measured, and the conduction offsets on 40, many of them derived from measured gaps. They were 0.91 and 0.93 eV off (root mean square). Half of the valence offsets were within 0.38 eV, but 19 missed by over 1 eV, and the worst by 3.9 eV. Sorted afterwards, those with a face that is said to be made neutral by a partly filled plane, or with a warning of a field, did no better than predicting no change, and those with a gap of over 6 eV were about 1.2 eV off. The work and the dipole are unchecked. About a fifth of the library was added after this comparison: most of its magnets, ordered alloys and semimetals, every crystal of over 24 atoms, and those with Pr, Nd or a noble gas.", "properties": {"valence offset": {"bar": "missed, with a mean error in a change of 0.92 eV, against a bar of 0.35 and 1.76 for predicting no change", "least_change_taken_as_resolved": "0.95 eV"}, "conduction offset": {"bar": "missed, with a mean error in a change of 0.70 eV, against a bar of 0.35 and 1.42 for predicting no change", "least_change_taken_as_resolved": "0.95 eV"}}}, "warnings": ["Nothing tests how far the two crystals would react in time, or whether this interface could be grown. Other faces, endings or oxygen contents can give very different values."], "caution": "Some of these results are doubtful; see the notes after them.", "substrate": {"formula": "ZrO2", "space_group": "P4_2/nmc", "lattice_lengths_A": [3.596, 3.596, 5.201], "face": "(001)", "cells_in_the_ending": 1, "outer_planes_before_relaxing": "O, Zr at 1.0 Å, O at 2.1 Å, O at 2.6 Å", "on_the_relaxed_bare_face": "each element's outermost atom lies at a depth of 0.0 Å for O and 0.9 Å for Zr", "hse06_gap_eV": 5.69, "r2scan_rvv10_gap_without_spin_orbit_coupling_eV": 4.58, "spin_orbit_coupling_included": true, "bare_ionisation_energy_eV": 8.89, "bare_electron_affinity_eV": 3.2}, "film": {"formula": "BaTiF6", "space_group": "R-3m", "lattice_lengths_A": [7.346, 7.346, 7.177], "face": "(10-10)", "cells_in_the_ending": 1, "outer_planes_before_relaxing": "F, F₂ at 0.7 Å, BaTi at 1.5 Å, F₃ at 2.2 Å (the cut goes through a plane of F₃, and leaves it partly filled, with F)", "on_the_relaxed_bare_face": "each element's outermost atom lies at a depth of 0.0 Å for F, 1.3 Å for Ti and 1.6 Å for Ba", "note": "The lattice lengths are the unstrained crystal's, and the bare levels the strained film's.", "hse06_gap_eV": 6.64, "r2scan_rvv10_gap_without_spin_orbit_coupling_eV": 4.98, "spin_orbit_coupling_included": true, "bare_ionisation_energy_eV": 10.58, "bare_electron_affinity_eV": 3.94}, "fit": "1 cell of BaTiF₆(10-10) on 4 of ZrO₂(001), with [1-210] along [100], in 51.7 Å² and 156 atoms; the film is strained by +0.2% and −2.1% in the plane and +1.3% along its normal", "values": {"valence_offset_eV": -2.58, "conduction_offset_eV": -1.63, "work_of_separation_J_per_m2": 1.02, "shortest_distance_across_A": 1.84, "interface_dipole_eV": -0.89, "alignment": "staggered (type II), with the lower conduction edge in BaTiF₆ and the higher valence edge in ZrO₂"}, "standard_errors": {}, "definitions": {"valence_offset_eV": "The film's valence edge less the substrate's.", "conduction_offset_eV": "The film's conduction edge less the substrate's.", "work_of_separation_J_per_m2": "The energy to part the interface into two relaxed slabs, with the film still strained.", "shortest_distance_across_A": "The shortest distance between an atom of the substrate and one of the film.", "interface_dipole_eV": "How far joining raises the film's levels against the substrate's, from where a common vacuum level puts them."}, "search": ["the learned potential PET-MAD, with D3's dispersion, relaxed 32 placings, and has a work of separation of 1.08 J/m² for this one", "ZrO₂ ends, before relaxing and in one cell of its face, in O, Zr at 1.0 Å, O at 2.1 Å, O at 2.6 Å", "BaTiF₆ ends, before relaxing and in one cell of its face, in F, F₂ at 0.7 Å, BaTi at 1.5 Å, F₃ at 2.2 Å (the cut goes through a plane of F₃, and leaves it partly filled, with F)"], "other_endings": [], "bonding": "shortest distance across 1.84 Å (Ti–O, the film's atom first); contacts within 1.17 times their covalent radii and 0.7 Å of both atoms' shortest: Ti–O 1.9 per nm² at 1.84 Å, F–Zr 9.7 per nm² at 2.16–2.57 Å, Ba–O 1.9 per nm² at 2.54 Å", "structure": {"cell_A": [[7.192, 0.0, 0.0], [0.0, 7.192, 0.0], [0.0, 0.0, 51.84]], "symbols": "O Zr O O Zr O O Zr O O Zr O O Zr O O Zr O O Zr O O Zr O O Zr O O Zr O O Zr O O Zr O O Zr O O Zr O O Zr O O Zr O O Zr O O Zr O O Zr O O Zr O O Zr O O Zr O O Zr O O Zr O O Zr O O Zr O O Zr O O Zr O F F F Ba Ti F F F F F F Ba Ti F F F F F F Ba Ti F F F F F F Ba Ti F F F F F F Ba Ti F F F F F F Ba Ti F F F F F F Ba Ti F F F F F F Ba Ti F F F F F F Ba Ti F F F", "substrate_atoms": 84, "positions_from_the_learned_potential_A": [[1.78, 0.01, 6.71], [1.78, 1.8, 7.66], [7.18, 1.81, 8.6], [1.78, 0.01, 9.33], [7.17, 0.0, 10.3], [7.19, 1.8, 11.31], [1.8, 0.0, 11.91], [1.8, 1.8, 12.92], [0.0, 1.8, 13.96], [1.8, 0.0, 14.48], [0.0, 0.0, 15.52], [0.0, 1.8, 16.56], [1.8, 0.0, 17.08], [1.8, 1.8, 18.12], [0.0, 1.88, 19.13], [1.74, 0.03, 19.76], [7.15, 0.01, 20.8], [6.86, 1.88, 21.72], [1.36, 0.07, 22.51], [1.61, 1.86, 23.37], [7.09, 1.92, 24.33], [1.78, 3.6, 6.71], [1.78, 5.4, 7.66], [7.18, 5.4, 8.6], [1.78, 3.6, 9.33], [7.17, 3.6, 10.3], [7.19, 5.4, 11.31], [1.8, 3.6, 11.91], [1.8, 5.39, 12.92], [0.0, 5.39, 13.96], [1.8, 3.6, 14.48], [0.0, 3.6, 15.52], [0.0, 5.39, 16.56], [1.8, 3.6, 17.08], [1.8, 5.39, 18.12], [0.0, 5.33, 19.11], [1.86, 3.6, 19.69], [0.05, 3.61, 20.63], [7.11, 5.35, 21.64], [1.63, 3.56, 22.31], [1.35, 5.36, 23.35], [6.84, 5.38, 24.27], [5.38, 0.01, 6.71], [5.38, 1.8, 7.66], [3.58, 1.81, 8.6], [5.38, 0.01, 9.33], [3.58, 0.0, 10.3], [3.59, 1.8, 11.31], [5.39, 0.0, 11.91], [5.39, 1.8, 12.92], [3.6, 1.8, 13.96], [5.39, 0.0, 14.48], [3.6, 0.0, 15.52], [3.6, 1.8, 16.56], [5.39, 0.0, 17.08], [5.39, 1.8, 18.12], [3.6, 1.75, 19.15], [5.43, 0.01, 19.67], [3.63, 7.17, 20.67], [3.41, 1.71, 21.8], [5.27, 7.14, 22.29], [5.37, 1.7, 23.37], [3.4, 1.9, 24.54], [5.38, 3.6, 6.71], [5.38, 5.4, 7.66], [3.58, 5.4, 8.6], [5.38, 3.6, 9.33], [3.58, 3.6, 10.3], [3.59, 5.4, 11.31], [5.39, 3.6, 11.91], [5.39, 5.39, 12.92], [3.6, 5.39, 13.96], [5.39, 3.6, 14.48], [3.6, 3.6, 15.52], [3.6, 5.39, 16.56], [5.39, 3.6, 17.08], [5.39, 5.39, 18.12], [3.59, 5.51, 19.11], [5.33, 3.62, 19.79], [3.59, 3.56, 20.87], [3.41, 5.42, 21.71], [4.95, 3.61, 22.68], [4.95, 5.49, 23.52], [3.08, 5.92, 24.27], [3.34, 1.81, 45.13], [4.6, 6.55, 44.46], [2.11, 6.55, 44.48], [3.34, 4.13, 43.51], [3.35, 0.52, 43.8], [6.97, 6.57, 42.9], [2.02, 1.66, 42.98], [4.68, 1.66, 42.98], [1.0, 4.22, 42.38], [5.67, 4.24, 42.39], [3.34, 6.67, 42.2], [6.95, 1.73, 41.5], [6.94, 5.36, 41.55], [3.32, 4.1, 40.82], [5.66, 6.43, 40.72], [1.04, 6.38, 40.69], [4.62, 1.87, 40.12], [2.07, 1.82, 40.09], [6.91, 4.15, 40.1], [3.36, 6.58, 39.4], [3.34, 2.97, 39.33], [6.89, 1.7, 38.69], [2.02, 4.02, 38.57], [4.57, 4.16, 38.57], [1.08, 6.71, 37.96], [5.72, 6.57, 37.96], [3.4, 1.84, 37.85], [6.94, 4.17, 37.19], [6.94, 0.57, 37.19], [3.29, 6.49, 36.54], [5.61, 1.62, 36.42], [0.97, 1.76, 36.42], [4.67, 4.32, 35.81], [2.12, 4.17, 35.81], [6.99, 6.64, 35.7], [3.35, 1.77, 35.04], [3.35, 5.37, 35.04], [6.89, 4.09, 34.39], [2.02, 6.42, 34.27], [4.57, 6.56, 34.27], [1.08, 1.92, 33.66], [5.72, 1.78, 33.66], [3.4, 4.24, 33.55], [6.94, 6.56, 32.89], [6.94, 2.97, 32.89], [3.29, 1.7, 32.24], [5.61, 4.02, 32.12], [0.97, 4.16, 32.13], [4.67, 6.71, 31.52], [2.12, 6.57, 31.51], [6.99, 1.84, 31.4], [3.31, 4.15, 30.77], [3.35, 0.56, 30.77], [6.95, 6.52, 30.04], [2.08, 1.62, 29.89], [4.61, 1.69, 29.94], [0.97, 4.24, 29.43], [5.53, 4.35, 29.25], [3.4, 6.53, 29.34], [6.94, 1.8, 28.53], [6.95, 5.37, 28.56], [2.97, 4.19, 27.45], [5.75, 6.59, 27.76], [1.04, 6.51, 27.81], [4.57, 2.02, 27.01], [1.96, 1.83, 26.83], [6.99, 4.18, 27.17], [3.41, 6.7, 26.7], [3.27, 2.96, 26.05], [1.82, 3.76, 25.0], [4.59, 4.17, 25.42], [5.21, 0.11, 24.84]], "relaxed_positions_A": [[1.78, 0.01, 6.71], [1.78, 1.8, 7.66], [7.18, 1.81, 8.6], [1.78, 0.01, 9.33], [7.17, 0.0, 10.3], [7.19, 1.8, 11.31], [1.8, 0.0, 11.91], [1.8, 1.8, 12.92], [0.0, 1.8, 13.96], [1.8, 0.0, 14.48], [0.0, 0.0, 15.52], [0.0, 1.8, 16.56], [1.8, 0.0, 17.08], [1.8, 1.8, 18.12], [0.0, 1.87, 19.15], [1.74, 0.02, 19.76], [7.15, 0.01, 20.79], [6.9, 1.88, 21.74], [1.38, 0.06, 22.5], [1.6, 1.86, 23.34], [7.1, 1.91, 24.35], [1.78, 3.6, 6.71], [1.78, 5.4, 7.66], [7.18, 5.4, 8.6], [1.78, 3.6, 9.33], [7.17, 3.6, 10.3], [7.19, 5.4, 11.31], [1.8, 3.6, 11.91], [1.8, 5.39, 12.92], [0.0, 5.39, 13.96], [1.8, 3.6, 14.48], [0.0, 3.6, 15.52], [0.0, 5.39, 16.56], [1.8, 3.6, 17.08], [1.8, 5.39, 18.12], [-0.0, 5.33, 19.12], [1.86, 3.6, 19.69], [0.05, 3.61, 20.63], [7.08, 5.34, 21.66], [1.64, 3.58, 22.31], [1.36, 5.36, 23.35], [6.86, 5.4, 24.28], [5.38, 0.01, 6.71], [5.38, 1.8, 7.66], [3.58, 1.81, 8.6], [5.38, 0.01, 9.33], [3.58, 0.0, 10.3], [3.59, 1.8, 11.31], [5.39, 0.0, 11.91], [5.39, 1.8, 12.92], [3.6, 1.8, 13.96], [5.39, 0.0, 14.48], [3.6, 0.0, 15.52], [3.6, 1.8, 16.56], [5.39, 0.0, 17.08], [5.39, 1.8, 18.12], [3.6, 1.75, 19.16], [5.42, 0.01, 19.66], [3.63, 7.17, 20.67], [3.41, 1.72, 21.81], [5.29, 7.16, 22.28], [5.38, 1.71, 23.38], [3.38, 1.9, 24.55], [5.38, 3.6, 6.71], [5.38, 5.4, 7.66], [3.58, 5.4, 8.6], [5.38, 3.6, 9.33], [3.58, 3.6, 10.3], [3.59, 5.4, 11.31], [5.39, 3.6, 11.91], [5.39, 5.39, 12.92], [3.6, 5.39, 13.96], [5.39, 3.6, 14.48], [3.6, 3.6, 15.52], [3.6, 5.39, 16.56], [5.39, 3.6, 17.08], [5.39, 5.39, 18.12], [3.59, 5.49, 19.13], [5.33, 3.61, 19.8], [3.58, 3.56, 20.87], [3.44, 5.43, 21.72], [4.97, 3.6, 22.69], [4.98, 5.5, 23.5], [3.09, 5.91, 24.26], [3.33, 1.8, 45.08], [4.59, 6.54, 44.41], [2.1, 6.54, 44.44], [3.33, 4.13, 43.47], [3.34, 0.51, 43.76], [6.95, 6.57, 42.86], [2.01, 1.65, 42.93], [4.67, 1.65, 42.94], [0.99, 4.21, 42.34], [5.66, 4.23, 42.35], [3.33, 6.66, 42.16], [6.94, 1.72, 41.46], [6.93, 5.35, 41.51], [3.31, 4.1, 40.78], [5.64, 6.42, 40.68], [1.03, 6.37, 40.65], [4.61, 1.86, 40.08], [2.06, 1.82, 40.05], [6.9, 4.14, 40.06], [3.35, 6.57, 39.36], [3.33, 2.96, 39.28], [6.88, 1.69, 38.64], [2.01, 4.01, 38.53], [4.55, 4.15, 38.53], [1.07, 6.71, 37.92], [5.71, 6.56, 37.92], [3.38, 1.84, 37.8], [6.93, 4.16, 37.15], [6.93, 0.56, 37.15], [3.28, 6.48, 36.49], [5.6, 1.61, 36.38], [0.96, 1.76, 36.38], [4.66, 4.31, 35.77], [2.11, 4.17, 35.77], [6.98, 6.63, 35.65], [3.33, 1.76, 35.0], [3.33, 5.36, 35.0], [6.88, 4.08, 34.34], [2.01, 6.41, 34.23], [4.55, 6.55, 34.23], [1.07, 1.91, 33.62], [5.71, 1.77, 33.62], [3.38, 4.23, 33.51], [6.93, 6.55, 32.85], [6.93, 2.96, 32.85], [3.28, 1.69, 32.2], [5.6, 4.01, 32.08], [0.96, 4.15, 32.08], [4.66, 6.71, 31.47], [2.11, 6.56, 31.47], [6.98, 1.84, 31.36], [3.3, 4.14, 30.68], [3.34, 0.55, 30.72], [6.95, 6.49, 30.04], [2.06, 1.62, 29.86], [4.6, 1.69, 29.91], [0.95, 4.22, 29.39], [5.53, 4.33, 29.23], [3.38, 6.52, 29.3], [6.92, 1.8, 28.46], [6.93, 5.37, 28.53], [2.99, 4.21, 27.47], [5.72, 6.59, 27.77], [1.02, 6.52, 27.79], [4.57, 2.02, 27.0], [1.97, 1.84, 26.87], [6.97, 4.19, 27.14], [3.39, 6.71, 26.65], [3.26, 2.98, 26.04], [1.82, 3.78, 25.03], [4.59, 4.17, 25.43], [5.2, 0.12, 24.84]], "largest_force_eV_per_A": 0.037}, "notes_on_the_results": {"warnings": ["BaTiF₆'s bare levels, and so the dipole, are those of its partly filled plane, and may be far from a real surface's. So may the line-up, where the crystals hardly bond.", "The joined cell has rearranged, moving an atom of F in BaTiF₆ by 2.5 Å, and another search could end elsewhere.", "The crystals have begun to react or mix, and the values include that. These atoms have lost at least half of their shortest bonds to their own crystal, and are bonded to the other: 1 F of BaTiF₆ (from Ti to Zr)."]}, "run_times": ["structure search with the learned potential PET-MAD and D3 (156 atoms): 396 s on 16 vCPUs (AMD EPYC).", "r²SCAN+rVV10 potentials and edges of a bulk crystal in our DFT code, 2 runs (6 to 8 atoms): 4 to 5 s each on 16 vCPUs (AMD EPYC).", "HSE06 band edges of a bulk crystal in our DFT code, 2 runs (6 to 8 atoms): 6 to 7 s each on 16 vCPUs (AMD EPYC).", "r²SCAN+rVV10 relaxation of a slab in our DFT code, 3 runs (72 to 156 atoms): 43 to 311 s each on 16 vCPUs (AMD EPYC, Intel Xeon).", "r²SCAN+rVV10 single point of a slab in our DFT code, 3 runs (72 to 156 atoms): 75 to 198 s each on 16 vCPUs (Intel Xeon)."]}